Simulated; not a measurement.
{"formula": "Ba6AsTe2At3", "space_group": "C2/m", "property": "relaxed structure and formation energy", "method": {"name": "r²SCAN+rVV10", "program": "our DFT code", "known_error": "On compounds with a large volume per atom in our tests, it missed measured formation enthalpies by 0.06 eV per atom and volumes by 1.7% on average."}, "notes": ["A learned potential took the relaxation's first steps, and DFT finished it. No distortion of lower symmetry was looked for, except any that an order of spins or orbitals brings, so the crystal may be unstable against one.", "The values with spin–orbit coupling rest on a further run, with no atom moved. All the others leave it out. In our tests on six compounds, our DFT code and VASP differed by 0.01 eV per atom on average in the coupling's effect on the formation energy.", "The hull is built from a list of measured and predicted phases of these elements, in the same method. Most of those were relaxed by a learned potential and then loosely by DFT, which in a few left the potential's cell as it was.", "The states at the Fermi level are averaged over about 0.1 eV.", "A label such as Ba1 counts that element's sites, in the structure's order.", "Our list of phases has no other structure of this formula, so none was compared.", "Nearly all the compounds of At from which the hull is built are copies of like elements' compounds, so a missing competing phase is likelier than usual.", "Spin–orbit coupling, left out unless a result names it, is strong in At. In our r²SCAN tests it raised four astatides' formation energies by 0.2 eV per At atom, lowered KAtF₄'s by as much, and narrowed the astatides' gaps by up to 0.9 eV.", "Astatine has no stable isotope, so this crystal is radioactive."], "structure": {"cell": {"a": 8.552, "b": 14.781, "c": 8.696, "beta": 109.08}, "sites": [["Ba", "4i", 0.2423, 0, 0.7794], ["Ba", "8j", 0.2301, 0.1583, 0.2161], ["As", "2a", 0, 0, 0], ["Te", "4g", 0, 0.3342, 0], ["At", "2d", 0, 0.5, 0.5], ["At", "4h", 0, 0.173, 0.5]], "relaxed_in": "r²SCAN+rVV10", "before_relaxation": {"source": "a guess, made by putting other elements into another crystal's structure, with its cell estimated from like compounds, by learned potentials and a fit to DFT's volumes", "space_group": "C2/m", "cell": {"a": 8.652, "b": 14.972, "c": 8.712, "beta": 109.21}, "sites": [["Ba", "4i", 0.2433, 0, 0.7813], ["Ba", "8j", 0.2286, 0.1583, 0.2135], ["As", "2a", 0, 0, 0], ["Te", "4g", 0, 0.3348, 0], ["At", "2d", 0, 0.5, 0.5], ["At", "4h", 0, 0.1731, 0.5]]}}, "values": {"formation_energy_eV_per_atom": -1.739, "energy_above_hull_meV_per_atom": 0, "band_gap_eV": 0.0, "states_at_fermi_level_per_eV_per_atom": 0.44, "unenhanced_sommerfeld_coefficient_mJ_per_K2_per_mol_of_atoms": 1.03, "density_g_per_cm3": 5.7, "volume_Å3_per_atom": 43.29, "magnetic_order": "none", "formation_energy_with_spin_orbit_eV_per_atom": -1.681, "band_gap_with_spin_orbit_eV": 0.0, "states_at_fermi_level_with_spin_orbit_per_eV_per_atom": 0.44, "dimensions_of_bonding": 3, "is_polar": false, "nearest_neighbours_Å": {"Ba–As": 3.23, "Ba–Te": 3.42, "Ba–At": 3.63}, "neighbours": {"Ba1": "1 As at 3.25 Å, 2 Te at 3.43 Å and 3 At (2 at 3.67 and 1 at 3.78 Å) [BaAsTe₂At₃ octahedron, angles 84 to 95°]", "Ba2": "1 As at 3.23 Å, 2 Te at 3.42 and 3.43 Å and 3 At (2 at 3.63 and 1 at 3.73 Å) [BaAsTe₂At₃ octahedron, angles 82 to 96°]", "As": "6 Ba (4 at 3.23 and 2 at 3.25 Å)", "Te": "6 Ba (2 at 3.42 and 4 at 3.43 Å)", "At1": "6 Ba (4 at 3.63 and 2 at 3.78 Å)", "At2": "6 Ba (2 at 3.63, 2 at 3.67 and 2 at 3.73 Å)"}, "lowest_mixture_of_other_formulas": [{"formula": "Ba8AsTe3At4", "space_group": "R-3m", "share_of_atoms": 0.889, "formation_energy_eV_per_atom": -1.744, "structure_is_by_analogy": true}, {"formula": "Ba2AsAt", "space_group": "R-3m", "share_of_atoms": 0.111, "formation_energy_eV_per_atom": -1.657, "structure_is_by_analogy": true}], "energy_above_that_mixture_meV_per_atom": -5}, "notes_on_the_results": {"notes": ["Through its 1 As and 2 Te, each Ba shares edges with 3 Ba, and corners with 9 Ba (Ba–As/Te–Ba 92 to 180°). That count leaves out At.", "The formation energy is relative to bcc Ba, grey As, trigonal Te and solid At₂ (a calculated form, as the solid has never been made).", "The relaxed crystal is itself among the listed phases, one built by analogy with a form of Ba₆AsTe₂I₃.", "No moments survive from a start with parallel spins."]}, "run_times": {"relaxation_and_ground_state": ["The learned potential PET-MAD, first guess at the structure, which DFT may not use (12 atoms): 11 s on 4 vCPUs (AMD EPYC).", "Our DFT code, r²SCAN+rVV10 single point, 3 runs (12 atoms): from 24 s (4×4×4 k-mesh, light settings) to 44 s (3×3×3 k-mesh, spin-polarised) on 16 vCPUs (Intel Xeon), summing to 1.8 min.", "Our DFT code, r²SCAN+rVV10 relaxation, 2 runs (12 atoms): 2.6 min (192 k-points, 4 steps) and 5.9 min (84 k-points, 13 steps) on 16 vCPUs (Intel Xeon).", "Our DFT code, r²SCAN+rVV10 single point with band energies (12 atoms, 100 k-points, bands at 150 k-points): 77 s on 16 vCPUs (Intel Xeon).", "Our DFT code, r²SCAN+rVV10 single point with density of states (12 atoms, 36 k-points, 288-point k-mesh for the density of states): 17 s on 16 vCPUs (AMD EPYC).", "Our DFT code, r²SCAN+rVV10+SOC single point with density of states (12 atoms, 36 k-points, 288-point k-mesh for the density of states): 4.3 min on 16 vCPUs (AMD EPYC).", "Together these used 4.3 vCPU-hours."]}}